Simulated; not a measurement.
{"property": "structure and energy of a dislocation's core", "host": "GaSb", "host_structure": "zinc-blende", "dislocation": "perfect 60° dislocation", "burgers_vector": "1/2⟨110⟩, 4.34 Å long", "line": "⟨110⟩", "glide_plane": "{111}", "form": "glide set, with a 5/7 ring and a single period (rings as seen along the line)", "series": "The perfect 60° dislocation by host and by form, and the dislocations of GaSb.", "cell": "A periodic cell of 288 atoms, 8.7 Å long along the line, has two straight dislocations of opposite sign. Each lies 21 Å from the nearest other, and the cell was strained to cancel its mean stress, except along the line. They were begun undissociated, and the cell is too small for widely split partials. The two cores are chemically unlike, and can carry opposite charges, which shifts each one's electrostatic potential.", "method": "Plane-wave PAW DFT, at 0 K, with no vibrations or spin–orbit coupling. Every run has a cutoff of 330 eV (the middle of its fade, and below the program's default for many elements), with the DFT code's larger frozen core for Sb, and Gaussian smearing of 0.01 eV. r²SCAN relaxed the structures, at its own lattice. The values in HSE06 and a dielectric-dependent r²SCAN hybrid (6.4% exact exchange, which is 1/ε∞ in r²SCAN) are single points on those. Each supercell's energy follows the DFT code's search for lower electronic states, magnetic ones included. Forces are under 0.005 eV/Å on a 1×1×2 k-mesh that is shifted by a quarter step. The final energies and bands are on Γ-centred meshes, of 1×1×6 in r²SCAN, and 1×1×4 in HSE06 and the dielectric-dependent r²SCAN hybrid.", "search": "Classical potentials, fitted to other crystals of this sort or to this one, relaxed 9527 starts from elasticity, some after heating. DFT relaxed 4 of their low or well-known forms. The learned potential PET-MAD then relaxed 320 random leaps from the lowest, and DFT relaxed 3 of its other forms. Only neutral, stoichiometric cells of this period were tried.", "definition": "Energies are for each Å of one dislocation, as the mean of the two. The excess is over the same atoms in the perfect crystal, and depends on this cell. The core's energy is that less the array's anisotropic elastic energy, such that a lone dipole of width d along x has 2 E_core + 2 K ln(d/b). So it depends on the choice of b as the core's radius. The excess volume is the cell's over the crystal's for the same atoms, at the crystal's length along the line. Forms are compared by the core's energy, with r²SCAN's elastic energies in every method.", "known_errors": "This kind of calculation missed its check against measurements. Only 4 of 11 HSE06 level depths were within a factor of 1.5 (median error 61%), and those of partials in CdTe, ZnSe and GaN, which charge each other in these cells, were 680–850% too deep. r²SCAN matched 9 of 11 imaged forms, no better than guessing, missing AlN's edge and GaN's mixed core. Two spacings in CdTe were 1% and 11% too wide. Energies and bond lengths are unchecked. For the lowest forms of 12 partials and Lomer dislocations, a cell with 1.8 times the atoms changed the core's energy by 0.005 eV/Å (2%) on average, and the array's HSE06 gap by 0.05 eV (5%). Split and metallic cores can change several times as much. In 19 random cases, twice as many leaps from another seed found a lower form twice, by up to 0.015 eV/Å (4%), and once missed the first search's, by 0.07 eV/Å (12%). In 58 tests of r²SCAN, PBEsol and RPBE on small cells, these settings gave forces within 0.5% of those at 600 eV with the default cores.", "excess_energy_eV_per_ang": {"r²SCAN": 0.763, "HSE06": 0.775, "dielectric-dependent r²SCAN hybrid": 0.786}, "agreement": "They span 0.023 eV/Å, or 3% of their mean size.", "in_r²SCAN": {"core_energy_eV_per_ang": 0.204, "elastic_energy_eV_per_ang": 0.56, "prefactor_K_eV_per_ang": 0.396, "excess_volume_ang3_per_ang": 1.6, "crystal": {"lattice_ang": {"a": 6.134}, "stiffness_GPa": {"C11": 87, "C12": 37, "C44": 44}}}, "forms": {"energy_over_r²SCAN's_lowest_form_eV_per_ang": {"glide set, with a 5/7 ring and a single period (rings as seen along the line)": {"r²SCAN": 0.0, "HSE06": 0.0, "dielectric-dependent r²SCAN hybrid": 0.0}, "Ga core: glide set, with a 5/7 ring and a single period; Sb core: glide set, with a 5/7 ring and its core atoms paired along the line (rings as seen along the line)": {"r²SCAN": 0.02, "HSE06": 0.021, "dielectric-dependent r²SCAN hybrid": 0.023}, "first core: another bonding, which relaxed from the start 'shuffle set, reconstructed', split or spread over 8 Å; second core: shuffle set, reconstructed, split or spread over 7 Å": {"r²SCAN": 0.088, "HSE06": 0.105, "dielectric-dependent r²SCAN hybrid": 0.1}}, "agreement": "No method puts another form more than 0.005 eV/Å below r²SCAN's lowest.", "starts_that_gave_no_form_of_their_own": {"shuffle set, with a fivefold column": "The two dislocations glided towards each other."}}, "Kohn_Sham_levels": {"about": "In eV above the perfect crystal's valence edge, as the potential at the atoms farthest from the cores places it, and at the mesh's k-points. Each lowest_empty_level includes any fall that r²SCAN finds on a mesh with 3×3 points across the line, which catches valleys away from Γ. They include the shifts from the array's strain. Where has_gap is false, bands overlap or are partly filled. bands has up to four filled and four empty ones that reach into the gap (in a magnetic cell each is one spin's), each as its lowest and highest level, its filling, and at its end nearest mid-gap its shares within 2.3 bonds of the Ga core and the Sb core (where an even spread gives 0.11).", "r²SCAN": {"crystal's_gap": 0.42, "highest_filled_level": 0.12, "lowest_empty_level": 0.27, "has_gap": true}, "HSE06": {"crystal's_gap": 0.78, "highest_filled_level": 0.14, "lowest_empty_level": 0.54, "has_gap": true, "bands": [[-0.22, 0.08, 1.0, 0.1, 0.12], [-0.22, 0.14, 1.0, 0.08, 0.12], [0.54, 1.16, 0.0, 0.14, 0.22]]}, "dielectric-dependent r²SCAN hybrid": {"crystal's_gap": 0.7, "highest_filled_level": 0.13, "lowest_empty_level": 0.48, "has_gap": true}}, "structure_in_r²SCAN": {"about": "z is along the line, and y normal to {111}. The atoms nearest to a core are given as element, x, y and z in Å from its middle, and Löwdin charge in e (less the cell's mean). Atoms count as bonded within 1.2 times the crystal's bond, and like ones that share no unlike neighbour within 1.22 times their covalent radii's sum and 1.4 bonds (1.5 if both lack a neighbour). A core is named after the element of most of its oddly bonded atoms.", "cell_ang": [[20.5, -21.36, -0.97], [24.5, 21.36, 0.56], [0.0, 0.0, 8.67]], "Ga core": {"period_ang": 4.34, "in_8.67_ang_of_line": {"rings_of_3_4_5_or_7_atoms": {"5": 2, "7": 6}, "atoms_without_their_four_usual_neighbours": {"Ga bonded to 1 Ga and 2 Sb": 2, "Ga bonded to 1 Ga and 3 Sb": 2}}, "shortest_and_longest_bonds_ang": {"Ga–Sb": [2.58, 2.84], "Ga–Ga": [2.43, 2.43]}, "least_and_greatest_bond_angle_deg": [92, 143], "least_and_greatest_Voronoi_volume_percent_over_the_crystal's": [-6.8, 13.5], "electron's_potential_energy_around_it_over_the_far_atoms'_eV": -0.0, "atoms": ["Ga -0.15 0.76 2.69 0.00", "Ga -0.15 0.76 7.03 0.00", "Ga 2.16 0.60 7.76 -0.25", "Ga 2.16 0.60 3.42 -0.25", "Sb -2.33 -0.61 6.71 0.19", "Sb -2.33 -0.61 2.37 0.19", "Sb -0.62 3.12 1.63 0.18", "Sb -0.62 3.12 5.96 0.18", "Sb 3.16 -0.55 5.54 0.22", "Sb 3.17 -0.55 1.21 0.22", "Ga -1.67 -3.23 7.08 -0.19", "Ga -1.67 -3.23 2.74 -0.19", "Ga -3.67 0.31 4.49 -0.19", "Ga -3.67 0.31 0.15 -0.19", "Sb -0.18 -3.96 0.64 0.18", "Sb -0.18 -3.96 4.97 0.18", "Ga 2.53 -3.19 5.29 -0.19", "Ga 2.53 -3.19 0.96 -0.19", "Sb 2.89 3.13 7.97 0.22", "Sb 2.89 3.13 3.63 0.22", "Ga -1.86 3.98 3.81 -0.22", "Ga -1.86 3.98 8.15 -0.22", "Ga 1.78 4.09 1.49 -0.24", "Ga 1.78 4.09 5.83 -0.24"]}, "Sb core": {"period_ang": 4.34, "in_8.67_ang_of_line": {"rings_of_3_4_5_or_7_atoms": {"5": 2, "7": 6}, "atoms_without_their_four_usual_neighbours": {"Sb bonded to 2 Ga and 1 Sb": 2, "Sb bonded to 3 Ga and 1 Sb": 2}}, "shortest_and_longest_bonds_ang": {"Ga–Sb": [2.58, 2.86], "Sb–Sb": [2.86, 2.86]}, "least_and_greatest_bond_angle_deg": [82, 139], "least_and_greatest_Voronoi_volume_percent_over_the_crystal's": [-6.8, 11.2], "electron's_potential_energy_around_it_over_the_far_atoms'_eV": 0.05, "atoms": ["Sb 0.30 -0.41 4.86 0.09", "Sb 0.30 -0.41 0.52 0.09", "Sb -2.08 -0.53 3.29 0.21", "Sb -2.09 -0.53 7.63 0.21", "Ga 2.45 0.51 3.74 -0.22", "Ga 2.45 0.51 8.08 -0.22", "Ga 0.79 -2.99 4.81 -0.24", "Ga 0.79 -2.99 0.47 -0.24", "Ga -3.10 0.61 1.10 -0.21", "Ga -3.10 0.61 5.44 -0.21", "Sb 1.89 3.17 3.59 0.19", "Sb 1.89 3.17 7.92 0.19", "Sb 3.85 -0.34 6.03 0.19", "Sb 3.85 -0.34 1.69 0.19", "Sb -2.29 3.21 1.22 0.19", "Sb -2.29 3.21 5.55 0.19", "Ga 0.45 3.97 1.37 -0.17", "Ga 0.45 3.97 5.71 -0.17", "Ga -2.68 -3.09 3.00 -0.25", "Ga -2.68 -3.09 7.33 -0.25", "Sb -1.57 -4.05 0.79 0.23", "Sb -1.57 -4.05 5.13 0.23", "Sb 1.98 -3.90 2.62 0.23", "Sb 1.98 -3.90 6.95 0.23"]}}, "run_times": ["r²SCAN relaxations of a clean dipole's atoms and cell, in the DFT code, 4 runs (288 atoms): 53 to 95 s each on one H200.", "r²SCAN band edges of a clean dipole, in the DFT code, 2 runs (288 atoms): 138 to 144 s each on 16 vCPUs (AMD EPYC).", "r²SCAN band edges of a clean dipole, in the DFT code (288 atoms): 55 s on one H100.", "r²SCAN single point of a clean dipole, with a search for lower electronic states, in the DFT code (288 atoms): 34 s on one H200.", "HSE06 single point of a clean dipole, with a search for lower electronic states, in the DFT code (288 atoms): 59 s on one H100.", "dielectric-dependent r²SCAN hybrid single point of a clean dipole, with a search for lower electronic states, in the DFT code (288 atoms): 68 s on one H100.", "a search for other forms of the cores, with the learned potential PET-MAD, 2 runs (288 atoms): 389 to 537 s each on 16 vCPUs (AMD EPYC, Intel Xeon).", "r²SCAN single point of the perfect supercell, with a search for lower electronic states, in the DFT code (288 atoms): 39 s on one H100.", "HSE06 single point of the perfect supercell, with a search for lower electronic states, in the DFT code (288 atoms): 43 s on one H200.", "dielectric-dependent r²SCAN hybrid single point of the perfect supercell, with a search for lower electronic states, in the DFT code (288 atoms): 51 s on one H200.", "r²SCAN relaxations of a clean dipole's atoms and cell, in the DFT code, 2 runs (288 atoms): 56 to 65 s each on one H100."]}